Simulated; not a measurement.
{"property": "how strain changes a point defect's energies", "host": "3C-SiC", "formula": "SiC", "defect": "Al on a site of Si paired with O on a site of C", "symbol": "Al_Si–O_C", "method": "Plane-wave PAW DFT, in a supercell of 256 sites with one k-point away from Γ, Gaussian smearing of 0.01 eV and no symmetry, at 0 K and without vibrations, dispersion or spin–orbit coupling. Each charge starts from its own lowest site, structure and spin, which a search of many sites, rebonded shapes and random moves had found in r²SCAN and HSE06, without strain and with an older build. HSE06 relaxed the atoms to 0.005 eV/Å without strain, and to 0.01 at each strain of the series. DD-r²SCAN and r²SCAN each moved the atoms again, without strain. Each method has its own lattice and elastic constants, and its cutoff's middle is 510 eV in HSE06, 570 eV in DD-r²SCAN and 570 eV in r²SCAN. DD-r²SCAN is a dielectric-dependent global hybrid on r²SCAN, whose 15.3% of exact exchange is the inverse of r²SCAN's optical permittivity. G₀W₀ gives only the slope of the host's gap, on r²SCAN's orbitals and lattice and among 6×6×6 k-points. Each relaxed cell was searched for lower electronic states. A strained one starts from the unstrained structure and magnetic order, so another form may come lower under strain. Dipoles come from the stress less the perfect supercell's, averaged over the defect's own symmetry. Charged formation energies have Kumagai and Oba's correction, with r²SCAN's static permittivity and its slope in the strain. Their dipoles take the band edge's own slope, in place of the program's estimated offset.", "known_error": "Against measurements, and as a share of their mean size, HSE06 missed the volumes of 12 dopants in Si, Ge, GaAs and diamond by 20% on average, the pressure shifts of 16 levels in Si, Ge, GaAs and InP by 19%, and the traceless dipoles of 6 defects in Si and diamond by 26%, with every clear sign right. Most of those levels' shifts are largely the band's own. No other host was checked, and so no oxide or nitride.", "definitions": "Strain and stress are positive in tension. The conventional cell's a lies along x and its b in the plane of x and y, and tensors are listed as xx, yy, zz, yz, xz and xy. The elastic dipole is minus the formation energy's slope in the strain, with the atoms' chemical potentials fixed. The relaxation volume is that energy's slope in the pressure, where 1 Å³ is 6.24 meV/GPa. It's the crystal's change of volume at a fixed number of sites. An atom's listed neighbours are only its nearest, and may leave out bonds that are over about a tenth longer. A charged defect's values depend on where its electrons go, and have the Fermi level tied to the valence band's top unless they name the conduction band. Where a strain splits either edge, dipoles and slopes take its mean, while the series takes the highest valence state and the lowest conduction one. Under biaxial strain the crystal is a film on the named plane with a free face, and under uniaxial stress a bar along the named direction with free sides, both by linear elasticity. Slopes are for the printed orientation under each equivalent plane or direction. The series takes at each sign the one that lowers the energy most, as if the defect could turn.", "notes": [], "host_crystal": {"space_group": "F-43m", "a_b_c_Å": {"HSE06": [4.349, 4.349, 4.349], "DD-r²SCAN": [4.344, 4.344, 4.344], "r²SCAN": [4.357, 4.357, 4.357]}, "volume_per_atom_Å3": {"HSE06": 10.28, "DD-r²SCAN": 10.25, "r²SCAN": 10.34}, "bulk_modulus_GPa": {"HSE06": 232, "DD-r²SCAN": 235, "r²SCAN": 226}, "elastic_constants_in_HSE06_GPa": {"C11": 416, "C12": 140, "C44": 259}, "band_gap_eV": {"HSE06": 2.22, "DD-r²SCAN": 2.6, "r²SCAN": 1.72}, "gap_under_pressure_meV_per_GPa": {"HSE06": -2.6, "DD-r²SCAN": -1.9, "r²SCAN": -2.8, "G₀W₀": -0.7}, "dipole_to_add_per_unit_charge_for_the_conduction_band_in_HSE06_eV": [-0.6, -0.6, -0.6, 0.0, 0.0, 0.0]}, "states": [{"charge": 1, "net_spin_μB": 0, "structure_in_HSE06": {"point_group_within_0.04_Å": "3m", "in_words": "One Al has 3 C at 1.94 Å and 1 O at 2.09 Å, and lies on a site of Si, which in the perfect crystal has 4 neighbours at a mean 1.88 Å. One O has 3 Si at 1.94 to 1.95 Å and 1 Al at 2.09 Å, and lies on a site of C, which in the perfect crystal has 4 neighbours at a mean 1.88 Å.", "nearest_atoms_Å": ["Al -0.60 -0.60 -0.60", "O 0.60 0.60 0.60", "C -1.68 0.59 -1.68", "C -1.68 -1.68 0.59", "C 0.59 -1.68 -1.68", "Si 1.68 1.68 -0.60", "Si 1.68 -0.60 1.68", "Si -0.60 1.68 1.68"]}, "Bader_charges_and_volumes_in_HSE06": "Al +2.38 e and 4.2 Å³; O -1.73 e and 13.3 Å³; the perfect host's C -2.86 e and 16.3 Å³; the perfect host's Si +2.86 e and 4.3 Å³", "elastic_dipole_eV": {"HSE06": [1.5, 1.5, 1.5, -0.2, -0.2, -0.2], "DD-r²SCAN": [1.3, 1.3, 1.3, -0.2, -0.2, -0.2], "r²SCAN": [1.6, 1.6, 1.6, -0.3, -0.3, -0.3]}, "relaxation_volume_Å3": {"HSE06": 1.0, "DD-r²SCAN": 0.9, "r²SCAN": 1.1}, "relaxation_volume_with_the_Fermi_level_at_the_conduction_band_Å3": {"HSE06": 0.6, "DD-r²SCAN": 0.6, "r²SCAN": 0.7}, "slopes_of_the_formation_energy": {"meV_per_%_of_biaxial_strain": {"(0 0 1), (0 1 0), (1 0 0)": {"HSE06": -19, "DD-r²SCAN": -17, "r²SCAN": -22}}, "meV_per_%_of_strain_under_uniaxial_stress": {"[1 1 0], [0 1 1], [1 0 1]": {"HSE06": -9, "DD-r²SCAN": -7, "r²SCAN": -9}, "[1 -1 0], [1 0 -1], [0 1 -1]": {"HSE06": -12, "DD-r²SCAN": -11, "r²SCAN": -15}}}}], "agreement_of_the_methods": "Each of the defect's volumes and slopes has 3 methods. Of the 4 that aren't close to zero, they agree on every sign, and their range is a median 21% of the largest size.", "series_in_HSE06": {"hydrostatic_pressure": {"volume_change_%": [-1.5, 0.0, 1.5], "pressure_GPa": [3.59, 0.0, -3.37], "band_gap_eV": [2.214, 2.224, 2.232], "charge_+1": {"change_in_formation_energy_meV": [21, 0, -23], "the_same_at_the_conduction_band_meV": [12, 0, -15], "mean_distance_from_Al_to_its_3_nearest_C_Å": [1.925, 1.935, 1.944], "mean_distance_from_O_to_its_3_nearest_Si_Å": [1.933, 1.945, 1.956]}}, "biaxial_strain_on_(0 0 1)_unless_another_is_named": {"strain_%": [-2.0, -1.0, 0.0, 1.0, 2.0], "stress_GPa": [-9.89, -4.78, 0.0, 4.47, 8.65], "volume_change_per_unit_strain": 1.33, "band_gap_eV": [2.02, 2.123, 2.224, 2.052, 1.89], "rise_of_the_valence_top_beyond_its_mean_slope_meV": [89, 42, 0, 77, 153], "what_spin–orbit_coupling_would_add_to_that_rise_meV": [0, 0, 0, -4, -4], "charge_+1": {"change_in_formation_energy_meV": [102, 55, 0, 51, 88], "the_same_at_the_conduction_band_meV": [-102, -46, 0, -121, -246], "mean_distance_from_Al_to_its_3_nearest_C_Å": [1.919, 1.927, 1.935, 1.943, 1.951], "mean_distance_from_O_to_its_3_nearest_Si_Å": [1.926, 1.935, 1.945, 1.954, 1.963]}}, "uniaxial_stress_along_[1 1 0]_unless_another_is_named": {"strain_%": [-1.0, 0.0, 1.0], "stress_GPa": [-5.02, 0.0, 4.76], "volume_change_per_unit_strain": 0.7, "band_gap_eV": [2.122, 2.224, 2.128], "rise_of_the_valence_top_beyond_its_mean_slope_meV": [70, 0, 40], "what_spin–orbit_coupling_would_add_to_that_rise_meV": [-5, 0, -4], "charge_+1": {"direction": ["[1 1 0]", null, "[1 -1 0]"], "change_in_formation_energy_meV": [75, 0, 24], "the_same_at_the_conduction_band_meV": [-26, 0, -72], "mean_distance_from_Al_to_its_3_nearest_C_Å": [1.932, 1.935, 1.941], "mean_distance_from_O_to_its_3_nearest_Si_Å": [1.944, 1.945, 1.954]}}}, "run_times": ["HSE06 relaxation and search for lower states of the perfect supercell, in the DFT code (256 atoms): 37 s on one H200.", "HSE06 relaxation and search for lower states, in the DFT code (256 atoms): 37 s on one H100.", "HSE06 relaxations and searches for lower states under strain of the perfect supercell, in the DFT code, 3 runs (256 atoms): 50 to 97 s each on one H200.", "HSE06 relaxations and searches for lower states under strain of the perfect supercell, in the DFT code (256 atoms): 57 s on one H100.", "HSE06 relaxations and searches for lower states under strain, in the DFT code (256 atoms): 218 s on one H100.", "DD-r²SCAN relaxation and search for lower states of the perfect supercell, in the DFT code (256 atoms): 44 s on one H200.", "DD-r²SCAN relaxation and search for lower states, in the DFT code (256 atoms): 43 s on one H100.", "r²SCAN relaxation and search for lower states of the perfect supercell, in the DFT code (256 atoms): 160 s on 8 vCPUs (AMD EPYC).", "r²SCAN relaxation and search for lower states, in the DFT code (256 atoms): 279 s on 8 vCPUs (Intel Xeon)."]}